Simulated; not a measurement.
{"material": "I4/mmm MoSi₂(101) on P-3m1 CaMg₂Bi₂(0001)", "family": "metals on semiconductors and insulators", "design": {"substrate": "CaMg2Bi2", "film": "MoSi2", "fit": 1}, "method": "One abrupt interface between two stoichiometric slabs in vacuum, at 0 K, with the film strained to the substrate. Indices are on the axes of each space group's standard setting. Each crystal was relaxed beforehand in r²SCAN+rVV10 in VASP. The learned potential PET-MAD ranked its faces and endings, and with D3 chose the arrangement, and but for magnetic metals and some other magnets set the film's thinning and inner displacements and each slab's far face, which DFT holds as they are. r²SCAN+rVV10 in our DFT code (PAW, 480 eV, dipole correction) relaxed up to 6 Å on each side of the interface, and the same atoms of each slab alone, for up to three pairs of endings. The values are those of the pair with the highest work of separation less the cost of its two cuts, which is the potential's less what the bare slabs gain in DFT. Band edges are those of the unstrained bulk crystals in HSE06, plus any spin–orbit shift, lined up by the atoms' potentials in each slab's middle, and followed to the interface along any field there. The spin–orbit shifts of CaMg₂Bi₂ are HSE06's own, on that build. They're how far the whole zone's edges move, against the mean potential, when the coupling is turned on.", "check_against_measurements": {"summary": "The barriers were compared with published measurements on 249 pairs, whatever face was measured and with a pair's two barriers related by its measured gap, and were 0.45 eV off for electrons and 0.53 for holes (root mean square), with the largest misses on wide gaps. Their differences between two substrates under one metal beat predicting none, though for electrons only narrowly without the gaps of over 5 eV, but those between two metals on one substrate didn't: they were 0.44 eV off against 0.38, though 70% of those measured at 0.2 eV or more had the right sign. The works were compared with those of 62 pairs, mostly from liquid drops on ceramics or glass and then raised by 28% (the median by which the solid metals' calculated surface energies exceed their liquids' measured surface tensions), and were 0.76 J/m² too high on average, most of all on nitrides, SiC and diamond, and their differences were worse than predicting none (1.04 against 0.54 J/m²). The dipole is unchecked. Where two metals' barriers were calculated to differ by 0.65 eV or more, the measured difference was typically a third of that, so a ranking of metals is the calculation's, and may not hold in real contacts. The 25 electron barriers that were calculated at 0.6 eV or less, with 1.5 eV or more for holes, were 0.5 eV too low on average. About a fifth of the library was added after this comparison: most of its magnets, ordered alloys and semimetals, every crystal of over 24 atoms, and those with Pr, Nd or a noble gas. Eleven electron barriers with those metals, seven of them Cr's, were then 0.77 eV off, or 0.43 without Cr on BN, which was 2.2 eV too low. Three more were stopped unfinished.", "properties": {"electron barrier": {"bar": "missed, with an error in a change of substrate of 0.63 eV, against a bar of 0.40 and 1.31 for predicting no change", "least_change_taken_as_resolved": "0.65 eV"}, "hole barrier": {"bar": "missed, with an error in a change of substrate of 0.80 eV, against a bar of 0.40 and 1.71 for predicting no change", "least_change_taken_as_resolved": "0.8 eV"}}, "failed": {"a barrier's change between two metals on one substrate": "an error of 0.44 eV, against a bar of 0.40 and 0.38 for predicting no change", "work of separation": "an error in a change of 1.04 J/m², against a bar of 0.45 and 0.54 for predicting no change"}}, "known_limit": "Against measurements of liquid metals on crystals with a gap, this method's works of separation did worse than predicting no change. They are those of ideal, clean faces, and can be many times the measured ones, above all on diamond, SiC and nitrides.", "warnings": ["Nothing tests how far the two crystals would react in time, or whether this interface could be grown. Other faces, endings or oxygen contents can give very different values."], "caution": "Some of these results are doubtful; see the notes after them.", "substrate": {"formula": "CaMg2Bi2", "space_group": "P-3m1", "lattice_lengths_A": [4.734, 4.734, 7.651], "face": "(0001)", "cells_in_the_ending": 1, "outer_planes_before_relaxing": "Mg, Bi at 1.0 Å, Ca at 2.8 Å", "on_the_relaxed_bare_face": "each element's outermost atom lies at a depth of 0.0 Å for Mg, 0.6 Å for Bi and 2.6 Å for Ca", "hse06_gap_eV": 0.5, "r2scan_rvv10_gap_without_spin_orbit_coupling_eV": 1.05, "spin_orbit_coupling_included": true, "bare_ionisation_energy_eV": 3.22, "bare_electron_affinity_eV": 2.72}, "film": {"formula": "MoSi2", "space_group": "I4/mmm", "lattice_lengths_A": [3.198, 3.198, 7.817], "face": "(101)", "cells_in_the_ending": 1, "outer_planes_before_relaxing": "Si, Mo at 1.0 Å, Si at 2.0 Å, Si at 3.0 Å", "on_the_relaxed_bare_face": "each element's outermost atom lies at a depth of 0.0 Å for Si and 0.9 Å for Mo", "note": "The lattice lengths are the unstrained crystal's, and the bare levels the strained film's.", "bare_work_function_eV": 5.17}, "fit": "6 cells of MoSi₂(101) on 4 of CaMg₂Bi₂(0001), with [10-1] along [1-100], in 77.6 Å² and 132 atoms; the film is strained by −1.3% and −2.9% in the plane and +0.9% along its normal", "values": {"electron_barrier_eV": null, "hole_barrier_eV": null, "work_of_separation_J_per_m2": 1.54, "shortest_distance_across_A": 2.78, "interface_dipole_eV": null}, "standard_errors": {"electron_barrier_eV": null, "hole_barrier_eV": null, "interface_dipole_eV": null}, "definitions": {"electron_barrier_eV": "The substrate's conduction edge less the Fermi level.", "hole_barrier_eV": "The Fermi level less the substrate's valence edge.", "work_of_separation_J_per_m2": "The energy to part the interface into two relaxed slabs, with the film still strained.", "shortest_distance_across_A": "The shortest distance between an atom of the substrate and one of the film.", "interface_dipole_eV": "How far joining raises the film's levels against the substrate's, from where a common vacuum level puts them.", "standard_errors": "Rough allowances for tied endings, a field in a slab, charge in r²SCAN's bands or a semimetal's gap on the k-mesh. They aren't statistical, and leave out the method's own error."}, "search": ["the learned potential PET-MAD, with D3's dispersion, relaxed 32 placings, and has a work of separation of 1.60 J/m² for this one", "CaMg₂Bi₂ ends, before relaxing and in one cell of its face, in Mg, Bi at 1.0 Å, Ca at 2.8 Å", "MoSi₂ ends, before relaxing and in one cell of its face, in Si, Mo at 1.0 Å, Si at 2.0 Å, Si at 3.0 Å"], "other_endings": [], "bonding": "shortest distance across 2.78 Å (Si–Mg, the film's atom first); contacts within 1.17 times their covalent radii and 0.7 Å of both atoms' shortest: Si–Mg 9.0 per nm² at 2.78–2.93 Å, Mo–Mg 5.2 per nm² at 2.79–2.81 Å, Si–Bi 2.6 per nm² at 2.93–2.97 Å, Mo–Bi 2.6 per nm² at 3.40–3.43 Å", "structure": {"cell_A": [[0.0, 8.2, 0.0], [-9.468, 0.0, 0.0], [0.0, 0.0, 48.0]], "symbols": "Mg Bi Ca Bi Mg Mg Bi Ca Bi Mg Mg Bi Ca Bi Mg Mg Bi Ca Bi Mg Mg Bi Ca Bi Mg Mg Bi Ca Bi Mg Mg Bi Ca Bi Mg Mg Bi Ca Bi Mg Mg Bi Ca Bi Mg Mg Bi Ca Bi Mg Mg Bi Ca Bi Mg Mg Bi Ca Bi Mg Si Mo Si Si Mo Si Si Mo Si Si Mo Si Si Mo Si Si Mo Si Si Mo Si Si Mo Si Si Mo Si Si Mo Si Si Mo Si Si Mo Si Si Mo Si Si Mo Si Si Mo Si Si Mo Si Si Mo Si Si Mo Si Si Mo Si Si Mo Si Si Mo Si Si Mo Si Si Mo Si Si Mo Si", "substrate_atoms": 60, "positions_from_the_learned_potential_A": [[-2.37, 1.37, 7.4], [-4.73, 2.74, 8.02], [-4.73, 0.0, 9.99], [-2.37, 1.37, 11.85], [-4.73, 2.73, 12.84], [-2.37, 1.37, 14.81], [-4.73, 2.73, 15.8], [-4.73, -0.0, 17.65], [-2.37, 1.37, 19.5], [-4.73, 2.73, 20.49], [-2.37, 1.37, 22.46], [-4.72, 2.73, 23.49], [-4.68, 8.19, 25.34], [-2.48, 1.58, 27.49], [-5.08, 2.83, 28.18], [-4.74, 5.47, 7.4], [-7.1, 6.84, 8.02], [-7.1, 4.1, 9.99], [-4.73, 5.47, 11.85], [-7.1, 6.83, 12.84], [-4.73, 5.47, 14.81], [-7.1, 6.83, 15.8], [-7.1, 4.1, 17.65], [-4.73, 5.47, 19.5], [-7.1, 6.83, 20.49], [-4.73, 5.47, 22.46], [-7.09, 6.84, 23.45], [-7.07, 4.12, 25.22], [-4.58, 5.64, 27.45], [-7.23, 6.82, 28.09], [-7.1, 1.37, 7.4], [-9.47, 2.74, 8.02], [-9.46, 0.0, 9.99], [-7.1, 1.37, 11.85], [0.0, 2.73, 12.84], [-7.1, 1.37, 14.81], [0.0, 2.73, 15.8], [0.0, 0.0, 17.65], [-7.1, 1.37, 19.5], [0.0, 2.73, 20.49], [-7.1, 1.37, 22.46], [-0.02, 2.73, 23.45], [-0.06, 0.01, 25.23], [-7.13, 1.28, 26.82], [-9.28, 2.74, 28.1], [-0.0, 5.47, 7.4], [-2.37, 6.84, 8.02], [-2.36, 4.1, 9.99], [0.0, 5.47, 11.85], [-2.37, 6.83, 12.84], [0.0, 5.47, 14.81], [-2.37, 6.83, 15.8], [-2.37, 4.1, 17.65], [0.0, 5.47, 19.5], [-2.37, 6.83, 20.49], [0.0, 5.47, 22.46], [-2.38, 6.83, 23.48], [-2.4, 4.09, 25.34], [-9.46, 5.42, 26.88], [-2.07, 7.01, 28.25], [-1.08, 7.78, 40.6], [-1.07, 1.94, 39.65], [-2.65, 0.2, 38.73], [-2.65, 2.56, 37.75], [-1.08, 0.81, 36.72], [-2.65, 7.25, 35.74], [-2.66, 1.38, 34.75], [-1.09, 7.82, 33.77], [-1.09, 1.96, 32.74], [-2.66, 0.19, 31.73], [-8.96, 2.55, 30.88], [-0.96, 0.79, 29.91], [-2.65, 3.68, 40.6], [-2.65, 6.04, 39.65], [-4.23, 4.3, 38.73], [-4.23, 6.65, 37.75], [-2.65, 4.91, 36.72], [-4.23, 3.15, 35.74], [-4.23, 5.48, 34.75], [-2.66, 3.71, 33.75], [-2.67, 6.06, 32.73], [-4.23, 4.29, 31.73], [-1.06, 6.65, 30.88], [-2.57, 4.9, 29.94], [-4.23, 7.78, 40.6], [-4.23, 1.94, 39.65], [-5.81, 0.2, 38.73], [-5.81, 2.56, 37.75], [-4.23, 0.81, 36.72], [-5.81, 7.25, 35.74], [-5.8, 1.38, 34.75], [-4.23, 7.81, 33.75], [-4.22, 1.96, 32.73], [-5.84, 0.19, 31.77], [-2.64, 2.54, 30.74], [-4.31, 0.82, 29.93], [-5.81, 3.68, 40.6], [-5.81, 6.04, 39.65], [-7.39, 4.3, 38.73], [-7.39, 6.65, 37.75], [-5.81, 4.91, 36.72], [-7.39, 3.15, 35.74], [-7.38, 5.47, 34.75], [-5.8, 3.72, 33.77], [-5.8, 6.06, 32.74], [-7.41, 4.3, 31.82], [-4.24, 6.64, 30.73], [-5.92, 4.89, 29.9], [-7.39, 7.78, 40.6], [-7.39, 1.94, 39.65], [-8.96, 0.2, 38.73], [-8.97, 2.56, 37.75], [-7.39, 0.81, 36.72], [-8.97, 7.25, 35.74], [-8.97, 1.37, 34.75], [-7.38, 7.82, 33.78], [-7.39, 1.97, 32.78], [-8.93, 0.2, 31.81], [-5.82, 2.55, 30.88], [-7.4, 0.87, 29.78], [-8.97, 3.68, 40.6], [-8.96, 6.04, 39.65], [-1.07, 4.3, 38.73], [-1.08, 6.65, 37.75], [-8.97, 4.91, 36.72], [-1.08, 3.15, 35.74], [-1.09, 5.48, 34.75], [-8.97, 3.72, 33.78], [-8.96, 6.07, 32.78], [-1.05, 4.29, 31.78], [-7.39, 6.64, 30.88], [-8.94, 4.96, 29.8]], "relaxed_positions_A": [[-2.37, 1.37, 7.4], [-4.73, 2.74, 8.02], [-4.73, 0.0, 9.99], [-2.37, 1.37, 11.85], [-4.73, 2.73, 12.84], [-2.37, 1.37, 14.81], [-4.73, 2.73, 15.8], [-4.73, 0.0, 17.65], [-2.37, 1.37, 19.5], [-4.73, 2.73, 20.49], [-2.37, 1.37, 22.46], [-4.7, 2.73, 23.47], [-4.69, 8.22, 25.36], [-2.51, 1.58, 27.54], [-5.15, 2.85, 28.2], [-4.74, 5.47, 7.4], [-7.1, 6.84, 8.02], [-7.1, 4.1, 9.99], [-4.73, 5.47, 11.85], [-7.1, 6.83, 12.84], [-4.73, 5.47, 14.81], [-7.1, 6.83, 15.8], [-7.1, 4.1, 17.65], [-4.73, 5.47, 19.5], [-7.1, 6.83, 20.49], [-4.73, 5.47, 22.46], [-7.07, 6.83, 23.43], [-7.07, 4.09, 25.18], [-4.52, 5.66, 27.51], [-7.21, 6.87, 28.12], [-7.1, 1.37, 7.4], [-9.47, 2.74, 8.02], [-9.46, 0.0, 9.99], [-7.1, 1.37, 11.85], [0.0, 2.73, 12.84], [-7.1, 1.37, 14.81], [0.0, 2.73, 15.8], [0.0, 0.0, 17.65], [-7.1, 1.37, 19.5], [0.0, 2.73, 20.49], [-7.1, 1.37, 22.46], [-0.02, 2.73, 23.44], [-0.02, -0.01, 25.2], [-7.16, 1.32, 26.8], [-9.28, 2.78, 28.13], [-0.0, 5.47, 7.4], [-2.37, 6.84, 8.02], [-2.36, 4.1, 9.99], [0.0, 5.47, 11.85], [-2.37, 6.83, 12.84], [0.0, 5.47, 14.81], [-2.37, 6.83, 15.8], [-2.37, 4.1, 17.65], [0.0, 5.47, 19.5], [-2.37, 6.83, 20.49], [0.0, 5.47, 22.46], [-2.39, 6.83, 23.47], [-2.38, 4.12, 25.37], [-9.37, 5.43, 26.82], [-1.92, 6.98, 28.23], [-1.09, 7.75, 40.66], [-1.09, 1.9, 39.7], [-2.67, 0.17, 38.79], [-2.67, 2.52, 37.8], [-1.09, 0.77, 36.77], [-2.67, 7.21, 35.79], [-2.67, 1.36, 34.79], [-1.1, 7.81, 33.81], [-1.11, 1.95, 32.77], [-2.66, 0.19, 31.77], [-8.98, 2.56, 30.9], [-0.96, 0.81, 29.95], [-2.67, 3.65, 40.66], [-2.67, 6.0, 39.7], [-4.25, 4.27, 38.79], [-4.25, 6.62, 37.8], [-2.67, 4.87, 36.77], [-4.25, 3.11, 35.79], [-4.25, 5.46, 34.79], [-2.68, 3.7, 33.79], [-2.69, 6.05, 32.76], [-4.26, 4.29, 31.76], [-1.08, 6.66, 30.9], [-2.58, 4.93, 30.0], [-4.25, 7.75, 40.66], [-4.25, 1.9, 39.7], [-5.82, 0.17, 38.79], [-5.82, 2.52, 37.8], [-4.25, 0.77, 36.77], [-5.83, 7.21, 35.79], [-5.82, 1.36, 34.79], [-4.24, 7.8, 33.79], [-4.23, 1.95, 32.76], [-5.87, 0.19, 31.81], [-2.66, 2.55, 30.79], [-4.34, 0.84, 29.97], [-5.83, 3.65, 40.66], [-5.82, 6.0, 39.7], [-7.4, 4.27, 38.79], [-7.4, 6.62, 37.8], [-5.83, 4.87, 36.77], [-7.4, 3.11, 35.79], [-7.4, 5.45, 34.8], [-5.82, 3.71, 33.82], [-5.81, 6.06, 32.77], [-7.44, 4.3, 31.84], [-4.26, 6.65, 30.78], [-5.96, 4.91, 29.95], [-7.4, 7.75, 40.66], [-7.4, 1.9, 39.7], [-8.98, 0.17, 38.79], [-8.98, 2.52, 37.8], [-7.4, 0.77, 36.77], [-8.98, 7.21, 35.79], [-8.99, 1.35, 34.8], [-7.4, 7.8, 33.83], [-7.4, 1.96, 32.81], [-8.95, 0.2, 31.84], [-5.84, 2.56, 30.9], [-7.41, 0.88, 29.81], [-8.98, 3.65, 40.66], [-8.98, 6.0, 39.7], [-1.09, 4.27, 38.79], [-1.09, 6.62, 37.8], [-8.98, 4.87, 36.77], [-1.09, 3.11, 35.79], [-1.1, 5.46, 34.79], [-8.99, 3.7, 33.83], [-8.98, 6.06, 32.81], [-1.05, 4.29, 31.82], [-7.41, 6.66, 30.9], [-8.98, 4.98, 29.82]], "largest_force_eV_per_A": 0.029}, "notes_on_the_results": {"warnings": ["The comparison with measurements had no search of the whole zone, and took every spin–orbit shift from r²SCAN, so it doesn't test how the edges of CaMg₂Bi₂ are found here."], "why_null": "Values of electron_barrier_eV, hole_barrier_eV and interface_dipole_eV that aren't known to be sound are left out."}, "run_times": ["structure search with the learned potential PET-MAD and D3 (132 atoms): 190 s on 16 vCPUs (AMD EPYC).", "r²SCAN+rVV10 potentials and edges of a bulk crystal in our DFT code (5 atoms): 5 s on 16 vCPUs (AMD EPYC).", "HSE06 band edges of a bulk crystal in our DFT code (5 atoms): 15 s on 16 vCPUs (AMD EPYC).", "r²SCAN+rVV10 relaxation of a slab in our DFT code, 3 runs (60 to 132 atoms): 56 to 452 s each on 16 vCPUs (Intel Xeon).", "r²SCAN+rVV10 single point of a slab in our DFT code, 3 runs (60 to 132 atoms): 82 to 577 s each on 16 vCPUs (Intel Xeon).", "HSE06 band edges of CaMg₂Bi₂, at listed points and over the zone, in our DFT code (5 atoms): 13 s on 16 vCPUs (AMD EPYC).", "HSE06 band edges of CaMg₂Bi₂ over the zone, without and with spin–orbit coupling, each started from r²SCAN, in our DFT code (5 atoms): 109 s on 16 vCPUs (Intel Xeon)."]}